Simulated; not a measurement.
{"subject": "Segregation of Si to the Σ19 (331)[1-10] symmetric tilt boundary of Cu (fcc)", "series": ["Guests at the Σ19 (331)[1-10] symmetric tilt boundary of Cu (fcc), in which the guest changes", "Si at the grain boundaries of Cu (fcc), in which the boundary changes", "Si at the Σ19 (331)[1-10] symmetric tilt boundary of fcc metals, in which the host changes"], "method": "Plane-wave PAW r²SCAN, at a cutoff of 450 eV, with no spin–orbit coupling, zero-point energy or entropy. The periodic cell has 224 sites and one guest for every 1.11 nm² of the boundary, 10.1 Å from its images. Its size is fixed, and its second boundary, whose atoms are held, is 11.7 Å away. The learned potential PET-MAD proposed forms at the boundary from 66 starts. r²SCAN relaxed 7 of those forms, mostly the likeliest to be lowest. The perfect crystal, in a cell of 108 sites, was searched likewise. The starts had the guest both on sites and in holes, and an atom that it replaces goes to the perfect crystal. A guest beside a vacancy wasn't tried, and a large one may lie lower there. Relaxations ran to 0.015 eV/Å, looser than the program's default, on 4 k-points with a Gaussian smearing of 0.25 eV. Each energy is a single point on 24 k-points, at a smearing of 0.15 eV, with a search for lower electronic states, extrapolated to no smearing. In those the program solves a few k-points and interpolates to the rest, which isn't its default, and the search's trials take a coarser mesh. The other cells' meshes are about as dense. The other methods are such single points on r²SCAN's lowest structures, scaled to their own volume of Cu: PBEsol (360 eV, lengths × 0.9964) and RPBE (360 eV, lengths × 1.0269). Neighbours are an element's atoms up to 1.25 times as far as its nearest. A segregation energy is a form's energy less that of the guest's lowest form in the perfect crystal, so a negative one means that the boundary binds it. Whether the guest would dissolve or precipitate isn't tested.", "known_errors": "In our tests on 14 cases in metals, twice the area moved the lowest segregation energy by 0.04 eV on average (6% of the mean size, and at most 0.20 eV), and the change in the work of separation by 0.05 eV on average (5% of the mean size, and at most 0.39 eV). Harder searches on other potentials found a form over 0.05 eV lower, in the bulk or at the boundary, in none of 40 random cases, and on the faces in 1 of 40.", "lab_check": "This sort missed its lab check, of segregation energies in metals. Differences between guests' enthalpies in one metal were off by 0.43 eV, or 139% of their measured size. The median of three of our higher-energy boundaries stood for a polycrystal. Ours is the lowest site's energy at 0 K, while a measurement is made hot, and averages over many sites.", "clean_boundary": {"method": "r²SCAN", "crystal": "fcc", "sigma": 19, "disorientation_deg": 26.53, "energy_J_m2": 0.893, "excess_volume_A": 0.22, "work_of_separation_J_m2": 2.73, "roomiest_hole_radius_A": 2.01, "roomiest_hole_radius_in_the_bulk_A": 1.79, "repeat_in_coincidence_cells": 2, "found_by": "A search of 4,883 trials on interatomic potentials, ranked by the learned PET-MAD, varied the grains' slide, the boundary's number of atoms and its repeat, at the crystal's composition. r²SCAN relaxed the lowest candidates, and this is the lowest of those that ended soundly, or the simplest that ties with it. Another form lies within 3% of its energy."}, "in_the_perfect_crystal": [{"form": "in place of Cu", "r²SCAN": {"site_without_the_guest": {"neighbours": "12 Cu at a mean 2.53 Å", "Voronoi_volume_A3": 11.4}, "guest_to_neighbours_A": {"Cu": [2.52, 2.52, 2.52, 2.52, 2.52, 2.52, 2.52, 2.52, 2.52, 2.52, 2.52, 2.52]}, "guest_Voronoi_volume_A3": 11.3, "largest_move_of_the_host_A": 0.02, "guest_Bader_charge_e": 0.1}}], "at_the_boundary": [{"form": "in place of Cu, 0.9 Å from the plane", "such_places_per_nm2": 7.18, "r²SCAN": {"site_without_the_guest": {"neighbours": "10 Cu at a mean 2.48 Å", "Voronoi_volume_A3": 11.9}, "guest_to_neighbours_A": {"Cu": [2.39, 2.39, 2.4, 2.42, 2.42, 2.43, 2.51, 2.51, 2.53, 2.53]}, "guest_Voronoi_volume_A3": 11.6, "largest_move_of_the_host_A": 0.07, "guest_Bader_charge_e": 0.16, "segregation_energy_eV": -0.21}}, {"form": "in place of Cu, 1.1 Å from the plane", "such_places_per_nm2": 7.18, "r²SCAN": {"site_without_the_guest": {"neighbours": "11 Cu at a mean 2.47 Å", "Voronoi_volume_A3": 11.2}, "guest_to_neighbours_A": {"Cu": [2.39, 2.4, 2.43, 2.43, 2.45, 2.45, 2.45, 2.49, 2.5, 2.53, 2.54]}, "guest_Voronoi_volume_A3": 11.0, "largest_move_of_the_host_A": 0.05, "guest_Bader_charge_e": 0.15, "segregation_energy_eV": -0.21}}, {"form": "in place of Cu, 1.8 Å from the plane", "such_places_per_nm2": 7.18, "r²SCAN": {"site_without_the_guest": {"neighbours": "11 Cu at a mean 2.51 Å", "Voronoi_volume_A3": 11.7}, "guest_to_neighbours_A": {"Cu": [2.41, 2.41, 2.43, 2.44, 2.49, 2.5, 2.5, 2.53, 2.53, 2.53, 2.54]}, "guest_Voronoi_volume_A3": 11.4, "largest_move_of_the_host_A": 0.07, "guest_Bader_charge_e": 0.13, "segregation_energy_eV": -0.15}}, {"form": "in place of Cu, 1.7 Å from the plane (the roomiest site)", "such_places_per_nm2": 7.18, "r²SCAN": {"site_without_the_guest": {"neighbours": "10 Cu at a mean 2.51 Å", "Voronoi_volume_A3": 12.4}, "guest_to_neighbours_A": {"Cu": [2.36, 2.43, 2.46, 2.46, 2.47, 2.48, 2.52, 2.52, 2.53, 2.53]}, "guest_Voronoi_volume_A3": 11.9, "largest_move_of_the_host_A": 0.09, "guest_Bader_charge_e": 0.14, "segregation_energy_eV": -0.1}}, {"form": "in place of Cu, on the plane", "such_places_per_nm2": 7.18, "r²SCAN": {"site_without_the_guest": {"neighbours": "11 Cu at a mean 2.56 Å", "Voronoi_volume_A3": 12.4}, "guest_to_neighbours_A": {"Cu": [2.35, 2.43, 2.44, 2.45, 2.49, 2.5, 2.51, 2.51, 2.72, 2.73, 2.73]}, "guest_Voronoi_volume_A3": 11.9, "largest_move_of_the_host_A": 0.1, "guest_Bader_charge_e": 0.13, "segregation_energy_eV": -0.05}}, {"form": "in place of Cu, 2.7 Å from the plane (the tightest site)", "such_places_per_nm2": 7.18, "r²SCAN": {"site_without_the_guest": {"neighbours": "12 Cu at a mean 2.51 Å", "Voronoi_volume_A3": 11.1}, "guest_to_neighbours_A": {"Cu": [2.42, 2.42, 2.43, 2.43, 2.46, 2.47, 2.47, 2.5, 2.5, 2.53, 2.53, 2.8]}, "guest_Voronoi_volume_A3": 10.9, "largest_move_of_the_host_A": 0.05, "guest_Bader_charge_e": 0.17, "segregation_energy_eV": 0.01}}], "lowest_form": {"segregation_energy_eV": {"r²SCAN": -0.21, "PBEsol": -0.21, "RPBE": -0.19}, "agreement": "The methods agree on the sign. In r²SCAN, PBEsol and RPBE the boundary binds the guest. They span 0.02 eV, or 10% of the largest."}, "cohesion": {"method": "The cell is parted at the weakest cut that was found for the clean boundary (others may be as weak) by 13 Å of vacuum, with a dipole correction, and relaxed. The change in the work of separation is the guest's energy on the faces less that in its lowest form at the boundary (Rice and Wang's measure), so a positive one strengthens it and a negative one embrittles it. This is ideal brittle parting, with no plasticity, and it matters only as far as the guest gathers there. r²SCAN relaxed 3 of the potential's forms on the faces.", "lab_check": "This sort passed its lab check, of the sign of a guest's effect on cohesion in metals. Most of those measurements are loose, and the size of the change is unchecked.", "with_the_guest_in_its_lowest_form_on_or_just_under_either_face": {"form": "in place of Cu, in the outermost plane of a face", "r²SCAN": {"site_without_the_guest": {"neighbours": "7 Cu at a mean 2.48 Å"}, "guest_to_neighbours_A": {"Cu": [2.42, 2.42, 2.43, 2.45, 2.45, 2.46, 2.46]}, "largest_move_of_the_host_A": 0.1, "guest_Bader_charge_e": 0.04, "change_in_work_function_eV": 0.09, "segregation_energy_eV": -0.46}, "change_in_work_of_separation_eV_per_guest": {"r²SCAN": -0.24, "PBEsol": -0.18, "RPBE": -0.1}, "at_this_coverage": {"r²SCAN": {"J_m2": -0.03, "percent_of_the_clean_work": -1.3}}, "agreement": "The methods agree on the sign. In r²SCAN, PBEsol and RPBE it lowers the work of separation of the boundary. They span 0.14 eV, or 58% of the largest."}, "with_the_guest_left_where_that_cut_finds_it": "the same form"}, "structure": {"about": "The lowest form at the boundary, relaxed in r²SCAN, in Å, from the guest outwards. The boundary is normal to z.", "cell": [[10.113, 0.0, 0.0], [5.057, 11.021, 0.0], [0.0, 0.0, 23.415]], "atoms": "Si 0.00 0.00 0.00; Cu 0.00 -0.37 -2.36; Cu -1.25 0.29 2.02; Cu 1.25 0.29 2.03; Cu -1.25 -1.92 -0.76; Cu 1.25 -1.92 -0.76; Cu 0.01 2.22 0.99; Cu -1.26 1.70 -1.36; Cu 1.26 1.70 -1.36; Cu 2.53 -0.02 0.01; Cu -2.53 -0.02 0.01; Cu 0.00 -1.73 2.74; Cu 0.00 -3.32 0.95; Cu -2.54 -0.39 -2.40; Cu 2.55 -0.39 -2.40; Cu -2.53 2.24 1.02; Cu 2.55 2.24 1.02; Cu 0.00 3.85 -0.77; Cu 0.01 1.64 3.66; Cu -2.53 -1.71 2.72; Cu 2.54 -1.71 2.72; Cu 0.00 -3.82 -1.73; Cu 2.53 -3.29 0.93; Cu -2.53 -3.29 0.93; Cu -1.26 -2.37 -3.31; Cu 1.26 -2.37 -3.31; Cu -1.26 1.06 -3.96; Cu 1.27 1.06 -3.96; Cu -3.79 0.31 2.06; Cu 3.80 0.31 2.06; Cu 3.79 -1.95 -0.79; Cu -3.79 -1.95 -0.79; Cu -3.80 1.70 -1.37; Cu 3.80 1.70 -1.37; Cu 0.00 3.08 -3.16; Cu -1.26 -0.37 4.44; Cu 1.27 -0.37 4.44; Cu -1.25 3.53 2.73; Cu 1.26 3.53 2.73; Cu 2.53 3.83 -0.77; Cu -2.53 3.83 -0.77; Cu -2.51 1.64 3.66; Cu 2.53 1.64 3.66; Cu -2.52 -3.82 -1.74; Cu 2.52 -3.82 -1.74; Cu 0.00 -0.95 -4.88; Cu -5.06 -0.03 0.02; Cu -2.53 3.08 -3.16; Cu 2.53 3.08 -3.16; Cu -1.26 -3.86 3.28; Cu 1.27 -3.86 3.28; Cu -1.26 -5.17 -0.14; Cu 1.27 -5.17 -0.14; Cu -3.79 -2.38 -3.32; Cu 3.80 -2.38 -3.31; Cu -2.53 -0.95 -4.89; Cu 2.53 -0.95 -4.89; Cu -3.79 1.07 -3.96; Cu 3.80 1.07 -3.96; Cu -5.05 -0.38 -2.38; Cu 5.07 2.23 1.02; Cu 0.01 -2.46 5.10; Cu 0.01 5.44 1.88; Cu -3.79 -0.37 4.45; Cu 3.80 -0.37 4.45; Cu 3.80 3.54 2.75; Cu -1.27 5.17 -2.52; Cu 1.27 5.17 -2.52; Cu -5.05 -1.71 2.71; Cu 0.00 -4.39 -4.17; Cu -5.06 -3.29 0.93; Cu 0.00 2.50 -5.60; Cu -2.52 -2.46 5.09; Cu 2.53 -2.46 5.09; Cu 0.01 1.10 6.10; Cu -1.26 3.11 5.24; Cu 1.27 3.11 5.24; Cu -2.52 5.43 1.88; Cu 2.53 5.43 1.89; Cu -3.79 -3.85 3.28; Cu 5.06 3.83 -0.77; Cu -3.79 -5.16 -0.14; Cu 5.06 1.65 3.67; Cu -2.53 -4.39 -4.18; Cu 2.53 -4.39 -4.18; Cu -5.06 -3.83 -1.75; Cu -1.26 0.48 -6.46; Cu 1.27 0.48 -6.46; Cu -2.53 2.50 -5.60; Cu 2.53 2.50 -5.60; Cu -1.26 -2.95 -5.82; Cu 1.27 -2.95 -5.82; Cu 0.01 5.11 4.30; Cu -2.52 1.10 6.10; Cu 2.53 1.10 6.10; Cu 5.06 3.09 -3.16; Cu -1.26 4.57 -4.89; Cu 1.27 4.57 -4.89; Cu 3.80 5.17 -2.52; Cu -1.26 -0.96 6.82; Cu 1.27 -0.96 6.82; Cu -5.05 -0.95 -4.89; Cu -2.52 5.10 4.31; Cu 2.53 5.10 4.31; Cu 3.80 3.10 5.25; Cu -1.26 -4.48 5.89; Cu 1.27 -4.47 5.89; Cu -3.79 0.48 -6.46; Cu 3.79 0.48 -6.46; Cu -3.79 -2.95 -5.82; Cu 0.00 -1.51 -7.40; Cu -5.05 -2.46 5.08; Cu 5.06 5.42 1.89; Cu 3.79 4.57 -4.89; Cu 6.33 3.54 2.75; Cu -3.79 -0.96 6.82; Cu 3.80 -0.96 6.82; Cu -5.06 -4.40 -4.18; Cu 5.06 2.51 -5.60; Cu -2.53 -1.51 -7.40; Cu 2.53 -1.51 -7.40; Cu 5.06 1.10 6.11; Cu -6.32 -3.85 3.28; Cu 0.00 -3.03 7.53; Cu -6.32 -5.16 -0.14; Cu 0.01 4.54 6.81; Cu -1.26 2.54 7.75; Cu 1.27 2.54 7.75; Cu 0.00 1.94 -8.03; Cu 0.00 -4.97 -6.62; Cu -3.79 -4.47 5.89; Cu 1.27 3.96 -7.26; Cu -1.26 3.96 -7.26; Cu 5.06 5.10 4.31; Cu -2.52 -3.02 7.53; Cu 2.53 -3.02 7.53; Cu 6.32 5.17 -2.52; Cu 0.00 0.53 8.55; Cu -2.52 4.54 6.82; Cu 2.53 4.54 6.82; Cu -2.53 1.94 -8.03; Cu 2.53 1.94 -8.03; Cu -2.53 -4.97 -6.63; Cu 2.53 -4.97 -6.63; Cu 6.33 3.10 5.25; Cu -2.52 0.53 8.55; Cu 2.53 0.53 8.55; Cu -3.79 2.54 7.75; Cu 3.80 2.54 7.75; Cu -1.26 0.05 -8.98; Cu 1.27 0.05 -8.98; Cu -6.32 -2.95 -5.82; Cu -5.05 -1.51 -7.40; Cu 3.80 3.96 -7.26; Cu 6.32 4.57 -4.89; Cu -1.26 -3.59 -8.43; Cu 1.27 -3.59 -8.43; Cu -1.26 -1.55 9.19; Cu 1.27 -1.55 9.19; Cu -5.05 -3.02 7.53; Cu 5.06 4.54 6.82; Cu 5.06 1.94 -8.03; Cu -5.05 -4.97 -6.63; Cu -6.31 -4.47 5.89; Cu -3.79 0.05 -8.98; Cu 3.80 0.05 -8.98; Cu -1.26 -5.04 8.39; Cu 1.27 -5.04 8.39; Cu -3.79 -3.59 -8.43; Cu 5.06 0.53 8.56; Cu 0.01 -1.85 -9.82; Cu -3.79 -1.56 9.19; Cu 3.80 -1.56 9.19; Cu 0.01 3.99 9.33; Cu -1.26 3.26 -9.64; Cu 1.27 3.26 -9.64; Cu -2.52 -1.85 -9.82; Cu 2.53 -1.85 -9.82; Cu 6.32 3.96 -7.26; Cu 0.01 5.29 -9.01; Cu -2.52 3.99 9.33; Cu 2.53 3.99 9.33; Cu -3.79 -5.04 8.39; Cu 0.00 -3.58 9.96; Cu -1.26 1.92 10.36; Cu 1.27 1.92 10.36; Cu -2.52 5.29 -9.01; Cu 2.53 5.29 -9.01; Cu 0.01 1.37 -10.70; Cu 3.80 3.26 -9.64; Cu -2.52 -3.58 9.96; Cu 2.53 -3.58 9.95; Cu 0.01 -0.22 10.94; Cu -2.52 1.37 -10.70; Cu 2.53 1.37 -10.70; Cu -6.32 -3.59 -8.43; Cu -3.79 1.92 10.36; Cu -5.05 -1.85 -9.82; Cu 3.80 1.92 10.36; Cu -2.52 -0.22 10.94; Cu 2.53 -0.22 10.94; Cu 5.06 3.99 9.33; Cu 0.01 -4.14 -10.79; Cu 5.06 5.29 -9.01; Cu -6.32 -5.04 8.39; Cu -5.05 -3.58 9.95; Cu -2.52 -4.14 -10.79; Cu 2.53 -4.14 -10.79; Cu -1.26 -2.25 11.57; Cu 1.27 -2.25 11.57; Cu 5.06 1.37 -10.70; Cu 6.33 3.26 -9.64; Cu -5.05 -0.22 10.94; Cu 0.01 3.66 -11.67; Cu -1.26 -5.46 10.91; Cu 1.27 -5.46 10.91; Cu -3.79 -2.25 11.57; Cu 3.80 -2.25 11.57; Cu -2.52 3.66 -11.67; Cu 2.53 3.66 -11.67; Cu -5.05 -4.14 -10.79; Cu -3.79 -5.46 10.91; Cu 5.06 3.66 -11.67; Cu -6.32 -5.46 10.91"}, "run_times": ["relaxations with the learned potential PET-MAD, which propose the guest's sites, 3 runs (108 to 224 atoms): 118 to 478 s each on 16 vCPUs (AMD EPYC, Intel Xeon).", "r²SCAN relaxation, 4 runs (108 to 109 atoms): 94 to 186 s each on 8 vCPUs (AMD EPYC).", "r²SCAN single point, with a search for lower electronic states, in the DFT code, 2 runs (108 atoms): 354 to 399 s each on 16 vCPUs (AMD EPYC).", "PBEsol stresses of the perfect crystal, for its lattice, in the DFT code (1 atoms): 4 s on 16 vCPUs (AMD EPYC).", "PBEsol single point, with a search for lower electronic states, in the DFT code, 2 runs (108 atoms): 319 to 565 s each on 8 vCPUs (AMD EPYC).", "RPBE stresses of the perfect crystal, for its lattice, in the DFT code (1 atoms): 5 s on 16 vCPUs (AMD EPYC).", "RPBE single point, with a search for lower electronic states, in the DFT code, 2 runs (108 atoms): 466 to 529 s each on 8 vCPUs (AMD EPYC).", "r²SCAN relaxation, 10 runs (224 to 225 atoms): 172 to 451 s each on 16 vCPUs (AMD EPYC, AMD EPYC 9755, Intel Xeon).", "r²SCAN single point, with a search for lower electronic states, in the DFT code, 7 runs (224 atoms): 838 to 2,606 s each on 32 vCPUs (AMD EPYC, Intel Xeon).", "PBEsol single point, with a search for lower electronic states, in the DFT code (224 atoms): 633 s on 32 vCPUs (Intel Xeon).", "PBEsol single point, with a search for lower electronic states, in the DFT code, 2 runs (224 atoms): 33 to 48 s each on one H200.", "RPBE single point, with a search for lower electronic states, in the DFT code (224 atoms): 599 s on 32 vCPUs (AMD EPYC).", "RPBE single point, with a search for lower electronic states, in the DFT code, 2 runs (224 atoms): 34 to 49 s each on one H200.", "r²SCAN relaxation, 4 runs (224 atoms): 214 to 539 s each on 32 vCPUs (AMD EPYC, Intel Xeon).", "r²SCAN single point, with a search for lower electronic states, in the DFT code (224 atoms): 93 s on one H200.", "r²SCAN single point, with a search for lower electronic states, in the DFT code, 2 runs (224 atoms): 91 to 94 s each on one H100.", "PBEsol single point, with a search for lower electronic states, in the DFT code (224 atoms): 44 s on one H100.", "RPBE single point, with a search for lower electronic states, in the DFT code (224 atoms): 47 s on one H100."]}